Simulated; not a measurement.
{"film": "amorphous In–Ga–Sn–Zn oxide (In:Ga:Sn:Zn = 2:1:1:2)", "defect": "one H in an oxygen vacancy", "series": "Single H atoms in oxygen vacancies in amorphous In–Ga–Sn–Zn oxide (In:Ga:Sn:Zn = 2:1:1:2), from site to site", "method": "Plane-wave PAW DFT in our DFT code, at the one k-point (¼, ¼, ¼) and at the film's own fixed lattice. r²SCAN found the structures, with the middle of a smooth cutoff at 330 eV in the searches and then at 540 eV. HSE06, DD-PBE0 and HISS are single points at those structures, at 510 eV. DD-PBE0 has 1/ε∞ = 0.259 of exact exchange, by the film's calculated ε∞, and HISS is a double range-separated hybrid. An even number of electrons was relaxed without spin, and then tested for a lower magnetic state in r²SCAN, but in the hybrids only at saddles with a narrow gap. \"HSE06, relaxed\" is no single point, but has each structure converged again in HSE06. At each charge DFT relaxed starting structures about the site, and for a full shell that stayed there a learned potential proposed more. The lowest form at the site was taken, which needn't be the lowest in the cell. Where hops were searched, it then settled, step by step, into any lower minimum that it reaches with its electrons kept, either over less than 0.2 eV or, if that minimum is no hop away, by a way no higher than its lowest hop. Values are for the settled form unless they say otherwise. Only forms with the H on metal were searched, and a hydroxyl beside trapped electrons may lie lower, as one did by 1.1 eV in r²SCAN in a cell of amorphous SnO₂. Further electrons count as the defect's if a metal within 4.2 Å of the H has a good share of them, so their trap may be a new bond beside it. Some starts at −1 moved metals, an O or the H by 1 to 3 Å to make room for one, and how fast such a form arises is unknown. The learned potential followed up only the first round of those starts, and only where that gave a new or lower form. A hop moves an O or H by over 1.5 Å to another site, or changes what an H is bonded to. It keeps any trapped electrons at every minimum and saddle on its way, and in r²SCAN has a barrier back of at least 0.15 eV. Its barrier is r²SCAN's highest saddle over the start, with no zero-point energy or correction for images. Where it has several, those within 0.1 eV of that one were tested too, and some lower ones, as where its prefactor is large. Its rate adds the waiting time over any of them that lengthens the wait by a quarter or more in some method. An untested one may still be the slowest. A rate is along that one way, and counts no time in any minimum but the start. A hop's end may fall further. A single hop may be undone, so these aren't the activation energies of diffusion. Climbing-image nudged elastic bands (NEBs) ran towards the likeliest neighbouring minima. A saddle was sought at each hump, and any that converged was relaxed down both sides, until saddles, or NEBs with no hump, joined the two ends, or a few rounds had run. The lowest hops found are given, with each sort of end in turn. Rates are from harmonic transition-state theory with quantum modes and no thermal expansion, times Skodje and Truhlar's tunnelling factor for a parabolic barrier. A prefactor is one saddle's rate divided by exp(−barrier/kT), so it includes the zero-point energy, which the barrier leaves out. Every method's rate has r²SCAN's prefactor, in which any other mode within 15 cm⁻¹ of zero counts as 15. The modes are the whole cell's, at the lower cutoff. Structures and charges are r²SCAN's. A metal counts as bonded to O and to H within 2.65 and 2.45 Å for In, 2.35 and 2.2 Å for Ga, 2.6 and 2.35 Å for Sn and 2.5 and 2.25 Å for Zn. A bond to O is broken or made if it passes that by 0.15 Å on both sides. Coordinates are in Å from the O, the vacant site, the H or the middle of two H.", "film's_making": "The film is modelled by 6 cubic and periodic cells of 145 atoms, with no surface and no hydrogen of their own. They're fully oxidised (In at +3, Ga at +3, Sn at +4, Zn at +2), so no cation dopes them, and they have no carriers. A learned potential cooled each from a melt, at 30 K/ps from 1,900 to 700 K, at no pressure. Its cations began mixed at random, and cells so small can't show whether they would separate. 1 more of this film's cells was dropped for beginning to crystallise. r²SCAN relaxed the cells to zero pressure, though a cube keeps a shear stress, mostly of 1 to 2 GPa, and aged them: it put a vacancy (neutral, and +2) or a proton at each O, or a hydride beside each metal atom, relaxed, undid that and relaxed again, and kept forms that were over 0.04 eV lower with no O–O or metal–metal bond. A wider search can still find lower ones. A sputtered or ALD film isn't made so, and its structure may differ.", "known_errors": "A random sample of defects was repeated, across some tens of amorphous oxides of In or Sn with various other cations. At the same structures, 55 r²SCAN barriers differed in VASP by 0.04 eV (root mean square; 5% of their mean). Against the RPA at the same structures, 227 barriers differed by 14% of their mean in r²SCAN, 8% in HSE06, 7% in DD-PBE0 and 18% in HISS (root mean squares). On average r²SCAN's were 7% lower, and HISS's 7% higher. The following tests are of the same methods in amorphous In–Ga–Zn oxides, and not in this film. At 34 sites r²SCAN's search was repeated with twice the effort and another seed. Of their 50 lowest barriers, 37 stayed within 0.05 eV. The rest moved by a median of 24%, and three several-fold, mostly as the defect began in another form. At the full cutoff and with opposite finite differences, 12 hops' r²SCAN prefactors moved by 0.08 of a decade (root mean square; 20%), but the harmonic approximation itself wasn't tested. Converged again in cells eight times as large, in r²SCAN at the lower cutoff, 61 barriers moved by 0.10 eV (root mean square; 12% of their mean), and most where the defect rearranges the film widely. Nine more had saddles whose filled level lay over r²SCAN's conduction edge or within 0.3 eV of it, and at least four of those ionised. Even with their electrons kept at the defect, the nine fell by 25% on average (17% in HSE06 at those structures), and two by over 75%.", "lab_check": "Nothing that this method gives for defects in this film has been checked against measurements. Against six measured amorphous oxides with Sn or Mg, HSE06's gaps were on average 31% too narrow, and HISS's and DD-PBE0's 12 and 15% off (root mean squares). What follows is of the same method in oxides of In, Ga and Zn alone. We found no measured barrier or rate that is known to be this defect's, so these values are unchecked. Models of films' anneals and transistors' drift that were built on like calculations have missed their tests against measurements.", "cell": {"atoms": "In20 Ga10 Sn10 Zn20 O85", "side_Å": 12.12, "film's_density_g/cm³": 6.36}, "site": "cell 5, site 68 (InGaSn), an O that was chosen at random, apart from its cell's others", "charges": [{"charge": "+1", "start": {"vacant_O_site_in_the_perfect_film": {"its_metals_(and_how_many_O_each_has)": "Ga at 1.81 Å (4 O), Sn at 1.98 Å (6 O), In at 2.15 Å (6 O)", "Bader_charge_e": -1.32, "electron's_potential_energy_over_the_mean_at_O_eV": 0.03}, "hydrogen_is": "H on metal", "hydrogen": [{"nearest_O_Å": 2.511, "its_metals": "Ga at 1.62 Å (3 O), Sn at 1.90 Å (5 O)", "Bader_charge_e": -0.49}]}, "search": "36 relaxations at neighbouring places, 33 NEBs and 40 saddles", "ionising": "It can give electrons to the conduction band, as it becomes a hydroxyl. In r²SCAN the lowest such way found has its top 1.31 eV over the start. That is only an upper bound, and has no rate, since the band lies well over its true edge at this k-point.", "hops": [{"hop": "from H on metal to a hydroxyl", "saddles_on_the_way": 1, "H_moves_Å": [2.19], "film's_change": {"furthest_move": "O by 0.47 Å", "bonds_broken": "1 In–O"}, "saddle": {"its_unstable_mode_moves_most": "H", "hydrogen": [{"nearest_O_Å": 1.388, "next_O_Å": 2.37, "between_those_O_Å": 3.08, "nearest_O's_metals": "Sn at 2.07 Å (5 O), In at 2.25 Å (6 O), Zn at 2.25 Å (6 O)", "its_metals": "Ga at 1.78 Å (3 O), Sn at 2.05 Å (5 O)", "Bader_charge_e": -0.02}], "atoms_within_3.5_Å_of_the_moving_H_xyz": "H 0.00 0.00 0.00; O 0.72 -1.08 -0.49; Ga -0.97 1.40 0.52; Sn -1.25 -1.61 -0.16; O 1.58 1.64 0.66; In 2.36 -0.41 0.90; O -1.84 -0.35 -1.81; O -0.82 2.59 -0.90; O -1.20 -1.85 1.99; O 1.39 1.30 -2.32; O -0.71 1.96 2.27; In -0.70 1.44 -2.66; In -0.40 0.03 3.08; O 1.38 -0.98 2.65; Zn 1.95 -0.87 -2.36; O -2.93 1.57 0.48; O 3.29 0.02 -0.91", "imaginary_wavenumber_cm⁻¹": 1290}, "end": {"hydrogen_is": "a hydroxyl", "hydrogen": [{"nearest_O_Å": 0.974, "next_O_Å": 2.11, "between_those_O_Å": 2.92, "nearest_O's_metals": "Zn at 2.22 Å (6 O), Sn at 2.24 Å (5 O), In at 2.32 Å (6 O)", "Bader_charge_e": 0.56}], "trapped_electrons": {"of_the_highest_filled_level": "Ga with 3 O has 18% (and gains 0.57 e), Sn with 5 O has 14% (and gains 0.57 e)", "closest_of_those_metals": "Ga–Sn at 2.78 Å, against 3.49 in the perfect film"}}, "end_over_the_start_eV": {"r²SCAN": -0.1, "HSE06": -0.28, "DD-PBE0": -0.28, "HISS": -0.27, "HSE06, relaxed": -0.28}, "barrier_eV": {"r²SCAN": 1.07, "HSE06": 1.02, "DD-PBE0": 1.03, "HISS": 1.14, "HSE06, relaxed": 1.02}, "barrier's_range_across_methods": {"eV": 0.12, "percent_of_their_mean": 11}, "zero-point_change_eV": -0.05, "rates": {"100 °C": {"prefactor_THz": 42.0, "log10_of_the_rate_per_second": {"r²SCAN": -0.9, "HSE06": -0.2, "DD-PBE0": -0.3, "HISS": -1.8, "HSE06, relaxed": -0.2}, "range_in_decades": 1.6, "H's_rate_over_D's": 4.6}, "250 °C": {"prefactor_THz": 13.0, "log10_of_the_rate_per_second": {"r²SCAN": 2.8, "HSE06": 3.3, "DD-PBE0": 3.1, "HISS": 2.1, "HSE06, relaxed": 3.3}, "range_in_decades": 1.2, "H's_rate_over_D's": 2.4}, "400 °C": {"prefactor_THz": 8.3, "log10_of_the_rate_per_second": {"r²SCAN": 4.9, "HSE06": 5.3, "DD-PBE0": 5.2, "HISS": 4.4, "HSE06, relaxed": 5.3}, "range_in_decades": 0.9, "H's_rate_over_D's": 1.9}}}, {"hop": "from H on metal to a hydroxyl", "saddles_on_the_way": 1, "H_moves_Å": [2.39], "film's_change": {"furthest_move": "Zn by 0.84 Å", "move_over_0.5_Å": "1 Zn and 1 Ga", "bonds_broken": "1 Ga–O and 3 Zn–O", "bonds_made": "1 Sn–O and 1 Zn–O"}, "saddle": {"its_unstable_mode_moves_most": "H", "hydrogen": [{"nearest_O_Å": 1.433, "next_O_Å": 2.52, "between_those_O_Å": 3.0, "nearest_O's_metals": "Ga at 1.84 Å (4 O), Zn at 2.15 Å (4 O), In at 2.23 Å (6 O)", "its_metals": "Ga at 1.73 Å (3 O), Sn at 2.16 Å (5 O)", "Bader_charge_e": -0.09}], "atoms_within_3.5_Å_of_the_moving_H_xyz": "H 0.00 0.00 0.00; O -1.13 0.87 -0.12; Ga 1.41 0.99 -0.07; Sn 0.68 -1.97 -0.57; O -1.36 -2.12 -0.22; O 0.02 -0.92 -2.38; O 1.24 1.47 1.72; O 0.99 2.05 -1.50; In -1.86 0.25 -2.14; Ga -2.76 0.55 0.68; O 0.69 -2.41 1.55; In 1.45 -0.49 2.57; O -0.60 -0.45 2.91; Zn -1.12 3.00 -0.41; In -1.51 -2.21 2.05; O 3.31 1.07 0.05; O 2.66 -1.99 -1.09", "imaginary_wavenumber_cm⁻¹": 1234}, "end": {"hydrogen_is": "a hydroxyl", "hydrogen": [{"nearest_O_Å": 0.984, "next_O_Å": 1.83, "between_those_O_Å": 2.68, "nearest_O's_metals": "Ga at 1.84 Å (4 O), Zn at 2.09 Å (4 O)", "Bader_charge_e": 0.63}], "trapped_electrons": {"of_the_highest_filled_level": "Ga with 3 O has 19% (and gains 0.63 e), Sn with 5 O has 13% (and gains 0.58 e)", "closest_of_those_metals": "Ga–Sn at 2.73 Å, against 3.49 in the perfect film"}}, "end_over_the_start_eV": {"r²SCAN": -0.03, "HSE06": -0.13, "DD-PBE0": -0.13, "HISS": -0.02}, "barrier_eV": {"r²SCAN": 1.19, "HSE06": 1.22, "DD-PBE0": 1.24, "HISS": 1.45, "HSE06, relaxed": 1.22}, "barrier's_range_across_methods": {"eV": 0.27, "percent_of_their_mean": 21}, "zero-point_change_eV": -0.09, "rates": {"100 °C": {"prefactor_THz": 570.0, "log10_of_the_rate_per_second": {"r²SCAN": -1.3, "HSE06": -1.7, "DD-PBE0": -2.0, "HISS": -4.9, "HSE06, relaxed": -1.7}, "range_in_decades": 3.6, "H's_rate_over_D's": 3.8}, "250 °C": {"prefactor_THz": 180.0, "log10_of_the_rate_per_second": {"r²SCAN": 2.8, "HSE06": 2.5, "DD-PBE0": 2.3, "HISS": 0.2, "HSE06, relaxed": 2.5}, "range_in_decades": 2.6, "H's_rate_over_D's": 2.2}, "400 °C": {"prefactor_THz": 110.0, "log10_of_the_rate_per_second": {"r²SCAN": 5.2, "HSE06": 4.9, "DD-PBE0": 4.8, "HISS": 3.2, "HSE06, relaxed": 4.9}, "range_in_decades": 2.0, "H's_rate_over_D's": 1.8}}, "notes": ["At the end, relaxing in HSE06 led to another structure, with a move of 0.5 Å, so that has no value."]}, {"hop": "H moves among the metals", "saddles_on_the_way": 1, "H_moves_Å": [2.46], "film's_change": {"furthest_move": "O by 0.58 Å", "move_over_0.5_Å": "1 O and 1 Ga", "bonds_broken": "2 In–O", "bonds_made": "1 In–O and 1 Ga–O"}, "saddle": {"its_unstable_mode_moves_most": "H", "hydrogen": [{"nearest_O_Å": 2.236, "its_metals": "Ga at 2.11 Å (4 O), In at 2.22 Å (6 O)", "Bader_charge_e": -0.47}], "atoms_within_3.5_Å_of_the_moving_H_xyz": "H 0.00 0.00 0.00; Ga -1.79 1.12 0.04; In -0.83 -1.65 1.24; O -0.36 2.05 -0.82; O -0.67 -1.88 -1.07; Sn 1.32 -1.68 -1.33; O 0.19 -0.23 2.54; O 1.36 -2.03 0.80; O -2.43 -0.23 1.09; Ga 1.49 2.16 -0.61; O 1.99 1.71 1.04; In 2.15 -0.19 1.86; O 0.68 -0.35 -2.92; In -1.03 1.10 -2.77; O -2.80 1.03 -1.60", "imaginary_wavenumber_cm⁻¹": 564}, "end": {"hydrogen_is": "H on metal", "hydrogen": [{"nearest_O_Å": 2.252, "its_metals": "Ga at 1.62 Å (4 O), In at 2.12 Å (6 O)", "Bader_charge_e": -0.44}]}, "end_over_the_start_eV": {"r²SCAN": 1.93, "HSE06": 1.9, "DD-PBE0": 1.9, "HISS": 1.87}, "barrier_eV": {"r²SCAN": 2.19, "HSE06": 2.12, "DD-PBE0": 2.13, "HISS": 2.17, "HSE06, relaxed": 2.12}, "barrier's_range_across_methods": {"eV": 0.07, "percent_of_their_mean": 3}, "zero-point_change_eV": -0.06, "rates": {"100 °C": {"prefactor_THz": 32.0, "log10_of_the_rate_per_second": {"r²SCAN": -16.0, "HSE06": -15.2, "DD-PBE0": -15.2, "HISS": -15.8, "HSE06, relaxed": -15.1}, "range_in_decades": 1.0, "H's_rate_over_D's": 2.4}, "250 °C": {"prefactor_THz": 20.0, "log10_of_the_rate_per_second": {"r²SCAN": -7.8, "HSE06": -7.2, "DD-PBE0": -7.2, "HISS": -7.6, "HSE06, relaxed": -7.1}, "range_in_decades": 0.7, "H's_rate_over_D's": 1.9}, "400 °C": {"prefactor_THz": 15.0, "log10_of_the_rate_per_second": {"r²SCAN": -3.2, "HSE06": -2.7, "DD-PBE0": -2.7, "HISS": -3.1, "HSE06, relaxed": -2.6}, "range_in_decades": 0.5, "H's_rate_over_D's": 1.7}}, "notes": ["At the end, relaxing in HSE06 led to another structure, with a move of 0.6 Å, so that has no value."]}]}], "note_on_the_runs": "A run of rough relaxations has up to four, with the time of all and the steps of the longest.", "run_times": ["rough r²SCAN relaxations of a search, in our DFT code, 9 runs (145 atoms): 469 to 1,614 s each on 4 vCPUs (AMD EPYC, Intel Xeon).", "rough r²SCAN bands, with their saddles and descents, in our DFT code, 33 runs (145 atoms): 181 to 5,849 s each on 4 vCPUs (AMD EPYC, AMD EPYC 9755, Intel Xeon).", "r²SCAN saddle search and single point, in our DFT code, 4 runs (145 atoms): 156 to 686 s each on 8 vCPUs (AMD EPYC, AMD EPYC 9755, Intel Xeon).", "single points in HSE06, DD-PBE0, HISS, with the search for lower states, in our DFT code, 6 runs (145 atoms): 36 to 48 s each on one H100.", "HSE06 saddle search and single point, in our DFT code, 3 runs (145 atoms): 27 to 30 s each on one H100.", "r²SCAN relaxation and single point, in our DFT code, 3 runs (145 atoms): 126 to 559 s each on 8 vCPUs (AMD EPYC, Intel Xeon).", "HSE06 relaxation and single point, in our DFT code, 3 runs (145 atoms): 23 to 27 s each on one H100.", "the whole cell's rough r²SCAN force constants, by finite differences, in our DFT code, 4 runs (145 atoms): 128 to 149 s each on one H100."]}